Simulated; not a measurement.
{"formula": "Ca5Sb2P", "space_group": "Pnma", "property": "Bader charges", "method": {"name": "r²SCAN+rVV10, with Bader's analysis of the density", "program": "our DFT code", "known_error": "In our tests on over 100 crystals, our DFT code's and VASP's mean charges of an element differed by 0.01 e in the median, and by about 0.3 e at most, in perchlorates, where our DFT code's match a calculation with all the electrons."}, "notes": ["Sites are numbered by element in the order of the structure's list, and are given only where an element's atoms differ by 0.05 e or more.", "A Bader charge is not an oxidation state: in a salt it's usually smaller, and in an alloy it also counts how the atoms share the space.", "Our own script averages the atoms' charges, and gives any maximum of the density on a bond between two like atoms of a non-metal or metalloid to those atoms.", "The values leave out spin–orbit coupling.", "The remaining notes are on the crystal's structure and ground state.", "r²SCAN+rVV10 can choose the wrong magnetic order, or give one to a crystal that really has none."], "caution": "The crystal's structure or ground state is in some doubt; see the notes after the results.", "values": {"mean_charges_e": {"Ca": 1.34, "Sb": -2.12, "P": -2.16}, "charges_of_unlike_sites_e": {"Ca1": 1.29, "Ca2": 1.4, "Ca3": 1.37, "Ca4": 1.32}, "mean_basin_volumes_Å3": {"Ca": 15.8, "Sb": 51.3, "P": 41.3}, "electrons_outside_the_atoms_per_formula_unit": 0.32}, "structure": {"cell": {"a": 12.286, "b": 9.208, "c": 8.056}, "sites": [["Ca", "4c", 0.0026, 0.25, 0.0455], ["Ca", "4c", 0.2136, 0.25, 0.3364], ["Ca", "4c", 0.2962, 0.25, 0.8655], ["Ca", "8d", 0.0706, 0.0377, 0.6855], ["Sb", "8d", 0.1712, 0.5116, 0.0698], ["P", "4c", 0.4853, 0.25, 0.074]], "relaxed_in": "r²SCAN+rVV10", "starting_structure": "a guess, made by putting other elements into another crystal's structure, and relaxing or resizing it with learned potentials"}, "ground_state": {"method": "r²SCAN+rVV10", "program": "our DFT code", "energy_above_hull_meV_per_atom": 0, "magnetic_order": "ferromagnetic", "kind_of_order_is_decided_in_this_method": false}, "notes_on_the_results": {"notes": ["The density has maxima away from the nuclei, whose 0.32 electrons per formula unit belong to no atom.", "The basins leave out 2% of the cell, where the density is under 0.001 electrons per bohr³ or belongs to no atom.", "The remaining notes are on the crystal's structure and ground state.", "The magnetic order is undecided, since a rougher run with opposed spins, which are slight within the atomic spheres, ended near or below parallel spins and wasn't followed up.", "Where a spin is spread over several atoms, as here, the gap in r²SCAN+rVV10 was typically about half of HSE06's in our tests."]}, "run_times": {"this_property": ["Our DFT code, r²SCAN+rVV10 single point with Bader charges (32 atoms, 54 k-points, spin-polarised): 2.3 min on 16 vCPUs (Intel Xeon)."]}}